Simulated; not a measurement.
{"formula": "SrAl2C2", "space_group": "P-3m1", "property": "infrared spectrum", "method": {"name": "r²SCAN, from the harmonic vibrations at Γ and the Born charges", "program": "dft", "known_error": "In our tests of r²SCAN on 200 measured infrared and Raman lines of 41 crystals, half of the frequencies were within 1.6% and nine in ten within 7%, soft ones worst, but no intensity was compared with a measurement."}, "notes": ["By symmetry, the optical modes are 2A1g + 2Eg, seen in Raman spectra alone; and 2A2u + 2Eu, seen in infrared spectra alone.", "Only a few kinds of bond are examined in naming a mode's motion, so it may also stretch others.", "The lines are at their harmonic, transverse frequencies. Stability away from Γ wasn't calculated. Intensities are areas, averaged over directions and for a mole of the formula as it's written. A relative one has the largest as 100, and is null where symmetry forbids the line. Brackets give the direction of the field that is absorbed. Only the main shares of the kinetic energy are given."], "structure": {"cell": {"a": 3.519, "c": 6.584}, "sites": [["Sr", "1a", 0, 0, 0], ["Al", "2d", "1/3", "2/3", 0.3732], ["C", "2d", "1/3", "2/3", 0.6987]], "relaxed_in": "r²SCAN", "starting_structure": "a guess, made by putting other elements into another crystal's structure, and relaxing or resizing it with learned potentials"}, "values": {"infrared_active_lines": 4, "strongest_line_cm-1": 555, "its_intensity_km_per_mol": 4256, "total_intensity_km_per_mol": 6712, "highest_polar_longitudinal_frequency_cm-1": 704, "lines": [{"frequency_cm-1": 145, "symmetry": "Eu (⊥ c)", "relative_intensity": 5, "raman_active": false, "kinetic_energy": "Sr 47%, Al 38%"}, {"frequency_cm-1": 225, "symmetry": "A2u (∥ c)", "relative_intensity": 19, "raman_active": false, "kinetic_energy": "Sr 44%, C 36%, Al 20%"}, {"frequency_cm-1": 296, "symmetry": "Eg", "relative_intensity": null, "raman_active": true, "kinetic_energy": "Al 70%, C 30%"}, {"frequency_cm-1": 406, "symmetry": "A1g", "relative_intensity": null, "raman_active": true, "kinetic_energy": "Al 95%"}, {"frequency_cm-1": 521, "symmetry": "A2u (∥ c)", "relative_intensity": 34, "raman_active": false, "kinetic_energy": "C 49%, Al 48%", "motion": "stretches Al–C"}, {"frequency_cm-1": 546, "symmetry": "Eg", "relative_intensity": null, "raman_active": true, "kinetic_energy": "C 70%, Al 30%", "motion": "stretches Al–C"}, {"frequency_cm-1": 555, "symmetry": "Eu (⊥ c)", "relative_intensity": 100, "raman_active": false, "kinetic_energy": "C 71%, Al 29%", "motion": "stretches Al–C"}, {"frequency_cm-1": 579, "symmetry": "A1g", "relative_intensity": null, "raman_active": true, "kinetic_energy": "C 95%"}]}, "ground_state": {"method": "r²SCAN", "program": "dft", "energy_above_hull_meV_per_atom": 0, "magnetic_order": "none"}, "notes_on_the_results": {"notes": ["The Born charges, as means over directions and each element's atoms, are 2.75 for Sr, 2.00 for Al and −3.38 for C. A line's dipole needn't follow from the mean Born charges, since their principal values run from 2.28 to 3.68 for Sr.", "The remaining notes are on the crystal's structure and ground state.", "At its size, the gap in r²SCAN is typically 20 to 40% too narrow, by our tests, and can be under half the real one."]}, "run_times": {"this_property": ["r²SCAN DFPT Γ-point phonons, permittivity and Born charges with their ground state (5 atoms, 243 k-points, 1,125-point k-mesh for the density and further k-points of its own for the field's response): 24 s on 4 vCPUs (AMD EPYC)."]}}